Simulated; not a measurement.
{"series": "Adsorption of water and the alcohols, ROH, on hydroxylated β-Ga₂O₃(010), with 5.8 terminal OH and 5.8 bridging OH per nm²", "what_changes": "the group R", "about": "These values are gathered from the members' own records, and the series may have further members that aren't given here. A pair of members is compared in the methods that have both. The methods disagree on it if two put it in opposite orders, each by more than any stated margin, and it's otherwise too close to tell if one is within that margin. Signs are counted likewise. A percentage is null where the mean size is within the margin. Agreement between methods doesn't show that they're right.", "quantities": [{"quantity": "adsorption energy, in eV", "methods_and_checks": ["Plane-wave PAW DFT, with one adsorbate in a periodic slab's cell. A learned potential proposed the poses, r²SCAN+rVV10 relaxed the best, and the other functionals took its lowest structure, which they relaxed again on metals and left as it was elsewhere, so another form may be lower in them. Each value is for the lowest structure found in which the adsorbate stays whole, counted from the clean slab and the free adsorbate, and is negative for binding. A member that reacted in every start, or in effect in its lowest structure, is missing. Reactions weren't searched for and no barrier was calculated, so a member with no remark on a lower product may be only metastable too. Members can also differ in their cell, as each one's coverage shows, and unlike surfaces in their slab's thickness and in how fully they're ended."], "members": [{"member": "H2O", "note": "0.7 per nm²; O bonded to the surface's Ga at 2.07 Å, hydrogen-bonded; counted from a metastable form of the clean slab; its class is unchecked against measurements", "r²SCAN+rVV10": -0.98, "rev-vdW-DF2": -0.77, "RPBE-D3": -0.68, "HSE06-D3": -0.81, "ωB97M-V": -0.88}, {"member": "MeOH", "note": "0.7 per nm²; O bonded to the surface's Ga at 2.13 Å, hydrogen-bonded; counted from a metastable form of the clean slab; its class is unchecked against measurements", "r²SCAN+rVV10": -1.1, "rev-vdW-DF2": -0.9, "RPBE-D3": -0.85, "HSE06-D3": -0.91, "ωB97M-V": -1.06}, {"member": "EtOH", "note": "0.7 per nm²; O bonded to the surface's Ga at 2.11 Å, hydrogen-bonded; counted from a metastable form of the clean slab; its class is unchecked against measurements", "r²SCAN+rVV10": -1.12, "rev-vdW-DF2": -0.9, "RPBE-D3": -0.83, "HSE06-D3": -0.97, "ωB97M-V": -1.09}, {"member": "iPrOH", "note": "0.7 per nm²; O bonded to the surface's Ga at 2.12 Å, hydrogen-bonded; counted from a metastable form of the clean slab; its class is unchecked against measurements", "r²SCAN+rVV10": -1.19, "rev-vdW-DF2": -0.95, "RPBE-D3": -0.89, "HSE06-D3": -1.04, "ωB97M-V": -1.16}], "agreement": {"margin": 0.05, "all methods": {"on_each_member's_sign": {"agree": 4, "disagree": 0}, "on_each_pair's_order": {"agree": 3, "disagree": 0, "too_close_to_tell": 3}}, "rev-vdW-DF2 against r²SCAN+rVV10": {"on_each_member's_sign": {"agree": 4, "disagree": 0}, "on_each_pair's_order": {"agree": 3, "disagree": 0, "too_close_to_tell": 3}, "mean_difference": 0.218, "mean_absolute_difference_as_percent_of_the_mean_size": 19.8, "mean_absolute_difference_in_changes_between_members_as_percent_of_their_mean_size": 20.0}, "RPBE-D3 against r²SCAN+rVV10": {"on_each_member's_sign": {"agree": 4, "disagree": 0}, "on_each_pair's_order": {"agree": 4, "disagree": 0, "too_close_to_tell": 2}, "mean_difference": 0.285, "mean_absolute_difference_as_percent_of_the_mean_size": 26.0, "mean_absolute_difference_in_changes_between_members_as_percent_of_their_mean_size": 24.6}, "HSE06-D3 against r²SCAN+rVV10": {"on_each_member's_sign": {"agree": 4, "disagree": 0}, "on_each_pair's_order": {"agree": 5, "disagree": 0, "too_close_to_tell": 1}, "mean_difference": 0.165, "mean_absolute_difference_as_percent_of_the_mean_size": 15.0, "mean_absolute_difference_in_changes_between_members_as_percent_of_their_mean_size": 21.5}, "ωB97M-V against r²SCAN+rVV10": {"on_each_member's_sign": {"agree": 4, "disagree": 0}, "on_each_pair's_order": {"agree": 5, "disagree": 0, "too_close_to_tell": 1}, "mean_difference": 0.05, "mean_absolute_difference_as_percent_of_the_mean_size": 4.6, "mean_absolute_difference_in_changes_between_members_as_percent_of_their_mean_size": 33.8}}}]}